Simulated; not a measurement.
{"property": "nucleation of a metal on a surface: a small cluster, flat against heaped", "metal": "Cu", "atoms": 6, "substrate": "bare monoclinic HfO₂(-111)", "series": ["Cu clusters on bare monoclinic HfO₂(-111), by the number of atoms", "Clusters of 6 atoms on bare monoclinic HfO₂(-111), by the metal", "Clusters of 6 Cu atoms, by the substrate"], "slab": "The slab was cut from the bulk crystal, with 3 trilayers, of which the lowest is held. Its back is bare and relaxed. Its cell has 108 atoms.", "method": "Plane-wave PAW DFT, with a dipole correction, a 2×2 k-mesh and 0.03 eV of Gaussian smearing, from which the energies are extrapolated to none. r²SCAN+rVV10 (cutoff 570 eV) chose the structures. PBEsol (510 eV) and rev-vdW-DF2 (510 eV) relaxed those again wherever they give a value, with no wider search. All are on r²SCAN+rVV10's lattice. HSE06+D3(BJ) (510 eV) gives single points on r²SCAN+rVV10's structures. In the DFT code each final energy had a search for lower electronic states with collinear spins, which doesn't try every magnetic order. There is no spin–orbit, zero-point or thermal term, and no vibrations were calculated. The free atom is in each method's lowest state, which needn't be the real atom's.", "search": "The learned potentials PET-MAD-S v1.6.0 and PET-OMat-S v1.0.0 (with D3) and a third one relaxed 490 random, grown and altered starts, and any that split or came within 4.3 Å of its periodic image was dropped. r²SCAN+rVV10 at 450 eV on a 1×1 k-mesh shifted off Γ began to relax 25 of their low structures, and went on with 8, of which 3 had the full settings. A potential also chose some of the relaxations' steps, but every structure here ends on DFT's own forces (at most 0.06 eV/Å, or 0.08 in the other relaxed methods).", "definitions": "A cluster is heaped if an atom sits on top of others, or stands over 1.2 Å above one and clearly further from the slab, so an upright one counts. Any other is called flat, and can be tilted, puckered or even three-dimensional. Either may be a saddle. One under which a bond of the slab has parted counts apart, as reacted. Reactions, alloying and defects weren't searched for. But for their difference, the energies are of the lower of flat and heaped, and a positive binding is a gain.", "known_errors": "This method missed our own marks against measurements. In r²SCAN+rVV10, dimers' binding on metals had a median error of 47% (0.09 eV; always guessing the measured median gives 34%), too strong in 6 of 14, with the right sign in 10 of 11 changes over 0.1 eV. Lone atoms' binding, nearly all on metals, had a median error of 26% (0.53 eV; always guessing the measured median gives 15%), too strong in 21 of 26, with the right sign in 48 of 62 changes over 0.1 eV. Whether the flat cluster of six is the lower gave the observed wetting in 50 of 59 pairs, and wrongly said 'wets' in 9 and 'does not wet' in 0, while guessing that metals alone are wetted gets 50. No nitride, silica or passivated face was among these. A search of twice the effort from another seed, on 25 random pairs of this sort, ended over 0.1 eV lower for 8 of 129 structures and as much higher for 1 (by at most 1.2 eV, or 11% of that one's binding against free atoms). It found 6 forms that the first hadn't, and missed 3. With a denser mesh (and a metal one layer thicker) or a wider sheet, the binding per atom of 12 clusters of four against free atoms moved by at most 0.09 eV (2%). Heaped less flat moved by at most 0.11 eV (10% of its mean size), but for one case whose new search missed the lowest heap, by 2.0 eV.", "energies_eV": {"heaped less flat, for the whole cluster (positive if flat is lower)": {"r²SCAN+rVV10": 0.48, "PBEsol": 0.45, "rev-vdW-DF2": 0.35, "HSE06+D3(BJ)": 0.36}, "binding per atom, against lone adatoms": {"r²SCAN+rVV10": 1.25, "PBEsol": 1.4, "rev-vdW-DF2": 1.24, "HSE06+D3(BJ)": 1.16}, "binding of the last atom, against a lone adatom": {"r²SCAN+rVV10": 1.83, "PBEsol": 2.01, "rev-vdW-DF2": 1.88}, "energy per atom over the bulk metal": {"r²SCAN+rVV10": 1.21, "PBEsol": 1.21, "rev-vdW-DF2": 1.09}, "binding per atom, against free atoms": {"r²SCAN+rVV10": 2.92, "PBEsol": 2.86, "rev-vdW-DF2": 2.51, "HSE06+D3(BJ)": 2.45}, "binding against two clusters, of 4 and 2 atoms": {"r²SCAN+rVV10": 1.69, "PBEsol": 1.74, "rev-vdW-DF2": 1.39, "HSE06+D3(BJ)": 1.42}, "binding against two clusters, of 3 and 3 atoms": {"r²SCAN+rVV10": 2.53, "PBEsol": 2.58, "rev-vdW-DF2": 2.29}}, "agreement_on_the_sign": {"heaped less flat, for the whole cluster (positive if flat is lower)": "all 4 methods agree", "binding per atom, against lone adatoms": "all 4 methods agree"}, "structures_in_r²SCAN+rVV10": {"surface_cell_ang": [[11.87, 0.0], [-4.94, 11.03]], "flat": {"shape": "three-dimensional", "raised_atoms": 0, "distances_between_neighbours_ang": [2.23, 2.29, 2.3, 2.34, 2.38, 2.42, 2.43, 2.49, 2.59, 3.1], "each_atom's_nearest_in_the_slab_ang": ["O 1.95", "O 1.97", "O 1.93", "Hf 3.13, O 3.41, O 3.51", "O 2.10", "O 2.25"], "heights_over_the_clean_slab's_highest_atom_but_H_ang": [0.98, 0.99, 0.97, 1.69, 0.97, 1.28], "largest_move_of_a_slab_atom_but_H_ang": 0.41, "bader_charge_e": 0.28, "atoms'_Hirshfeld_moments_muB": [0.0, 0.0, 0.0, 0.0, 0.0, 0.0], "moment_of_the_cell_muB": 0.0, "highest_filled_and_lowest_empty_level_on_the_mesh_from_the_vacuum_eV": [-4.44, -3.02], "binding_within_the_cluster_lifted_off_and_frozen_eV": 11.95, "binding_of_that_frozen_cluster_to_the_slab_eV": 5.59, "distance_to_its_periodic_image_ang": 7.7, "atoms_from_its_middle_ang": ["Cu -1.02 1.89 -0.17", "Cu 1.90 -0.86 -0.16", "Cu -0.05 -2.30 -0.18", "Cu -0.06 -0.07 0.54", "Cu 1.54 1.54 -0.18", "Cu -2.31 -0.21 0.13"], "nearest_slab_atoms_ang": ["O -1.02 -3.66 -1.13", "O -0.49 3.51 -1.12", "O 2.77 -1.13 -1.90", "O 2.52 2.83 -1.52", "O -3.70 -0.96 -1.47", "Hf -2.54 0.64 -2.34", "O -0.58 1.20 -2.69", "Hf 0.59 -0.60 -2.47", "O -3.14 2.72 -1.74", "O -1.37 -1.18 -2.41", "Hf 3.71 0.85 -1.99", "Hf 0.71 2.80 -2.66", "O 1.04 -2.61 -3.08", "O 1.87 0.96 -3.25", "Hf -2.59 -2.81 -2.09", "Hf 0.06 -4.54 -2.64", "Hf 3.13 -3.13 -2.32", "O 1.89 -4.66 -1.62", "Hf -1.95 4.54 -2.10"]}, "heaped": {"shape": "three-dimensional", "raised_atoms": 1, "distances_between_neighbours_ang": [2.32, 2.32, 2.32, 2.35, 2.35, 2.36, 2.37, 2.42, 2.48], "each_atom's_nearest_in_the_slab_ang": ["Hf 3.67", "O 2.15", "O 1.94", "O 1.94", "O 2.00", "O 2.60, Hf 2.88"], "heights_over_the_clean_slab's_highest_atom_but_H_ang": [2.44, 1.08, 0.77, 1.41, 1.16, 1.39], "largest_move_of_a_slab_atom_but_H_ang": 0.51, "bader_charge_e": 0.26, "atoms'_Hirshfeld_moments_muB": [0.0, 0.0, 0.0, 0.0, 0.0, 0.0], "moment_of_the_cell_muB": 0.0, "highest_filled_and_lowest_empty_level_on_the_mesh_from_the_vacuum_eV": [-4.65, -2.86], "binding_within_the_cluster_lifted_off_and_frozen_eV": 11.87, "binding_of_that_frozen_cluster_to_the_slab_eV": 5.19, "distance_to_its_periodic_image_ang": 8.0, "atoms_from_its_middle_ang": ["Cu 1.26 -0.99 1.06", "Cu -0.06 2.59 -0.29", "Cu -2.31 -0.87 -0.60", "Cu 1.85 1.04 0.03", "Cu -0.34 -2.09 -0.21", "Cu -0.40 0.32 0.01"], "nearest_slab_atoms_ang": ["O -3.23 -2.41 -1.33", "O 3.17 1.29 -1.37", "O -0.28 -3.41 -1.71", "O 0.41 4.12 -1.74", "O -3.43 0.11 -2.40", "O 0.65 0.23 -2.37", "Hf 1.58 2.21 -2.35", "Hf 1.02 -1.77 -2.51", "Hf -1.42 0.69 -2.66", "O -1.09 -1.36 -3.29", "Hf -4.75 -1.53 -2.33", "O -0.26 2.32 -3.50", "Hf -1.43 4.12 -2.83", "Hf -2.07 -3.24 -2.85"]}}, "states_in_HSE06+D3(BJ)": {"flat": {"moment_of_the_cell_muB": 0.0, "highest_filled_and_lowest_empty_level_on_the_mesh_from_the_vacuum_eV": [-4.58, -2.62]}, "heaped": {"moment_of_the_cell_muB": 0.0, "highest_filled_and_lowest_empty_level_on_the_mesh_from_the_vacuum_eV": [-4.85, -2.44]}, "clean slab": {"band_edges_from_the_vacuum_on_a_2x2_mesh_through_Gamma_eV": [-7.52, -1.91]}, "D3's_part_of_heaped_less_flat_which_can_jump_with_coordination_eV": 0.16}, "lone_adatom": {"binding_against_the_free_atom_eV": {"r²SCAN+rVV10": 1.67, "PBEsol": 1.47, "rev-vdW-DF2": 1.27, "HSE06+D3(BJ)": 1.29}, "in_r²SCAN+rVV10": {"each_atom's_nearest_in_the_slab_ang": ["O 1.89"], "heights_over_the_clean_slab's_highest_atom_but_H_ang": [0.85], "largest_move_of_a_slab_atom_but_H_ang": 0.33, "bader_charge_e": 0.09, "atoms'_Hirshfeld_moments_muB": [0.6], "moment_of_the_cell_muB": 1.0, "highest_filled_and_lowest_empty_level_on_the_mesh_from_the_vacuum_eV": [-4.68, -3.2]}}, "free_atom's_unpaired_electrons": {"r²SCAN+rVV10": 1.0, "PBEsol": 1.0, "rev-vdW-DF2": 1.0, "HSE06+D3(BJ)": 1.0}, "bulk_metal_cohesive_energy_eV": {"r²SCAN+rVV10": 4.14, "PBEsol": 4.08, "rev-vdW-DF2": 3.6}, "clean_slab_in_r²SCAN+rVV10": {"band_edges_from_the_vacuum_on_a_2x2_mesh_through_Gamma_eV": [-6.84, -2.35]}, "other_runs": "Those of the lone adatom, the clean slab and the other references are in this pair's record of two atoms, and each smaller cluster's in its own.", "run_times": ["relaxations with a learned potential, and not DFT, 5 runs (114 atoms): 1 to 23 s each on one shared H100.", "search for a cluster's structures on the learned potential PET-MAD-S v1.6.0 (114 atoms): 676 s on 8 vCPUs (AMD EPYC).", "search for a cluster's structures on the learned potential PET-OMat-S v1.0.0 (114 atoms): 643 s on 8 vCPUs (AMD EPYC).", "r²SCAN+rVV10 points of a first look at a cluster, in the DFT code, 10 runs (114 atoms): 195 to 343 s each on 8 vCPUs (AMD EPYC, Intel Xeon).", "r²SCAN+rVV10 points of a first look at a cluster (first steps chosen on PET-MAD-S v1.6.0, corrected to them), in the DFT code, 10 runs (114 atoms): 300 to 509 s each on 8 vCPUs (AMD EPYC).", "r²SCAN+rVV10 points of a first look at a cluster (first steps chosen on PET-OMat-S v1.0.0, corrected to them), in the DFT code, 5 runs (114 atoms): 269 to 553 s each on 8 vCPUs (AMD EPYC, Intel Xeon).", "r²SCAN+rVV10 points that relax a cluster (first steps chosen on PET-MAD-S v1.6.0, corrected to them), in the DFT code, 3 runs (114 atoms): 118 to 396 s each on 8 vCPUs (AMD EPYC).", "r²SCAN+rVV10 points that relax a cluster, in the DFT code, 5 runs (114 atoms): 172 to 214 s each on 8 vCPUs (AMD EPYC).", "r²SCAN+rVV10 points that relax a cluster, with the search for lower states (first steps chosen on PET-MAD-S v1.6.0, corrected to them), in the DFT code (114 atoms): 586 s on 16 vCPUs (AMD EPYC).", "r²SCAN+rVV10 points that relax a cluster, with the search for lower states, in the DFT code, 2 runs (114 atoms): 762 to 1,206 s each on 16 vCPUs (AMD EPYC).", "PBEsol points that relax a cluster, with the search for lower states (first steps chosen on PET-MAD-S v1.6.0, corrected to them), in the DFT code (114 atoms): 330 s on 16 vCPUs (AMD EPYC).", "rev-vdW-DF2 points that relax a cluster, with the search for lower states (first steps chosen on PET-MAD-S v1.6.0, corrected to them), in the DFT code (114 atoms): 383 s on 16 vCPUs (AMD EPYC).", "HSE06+D3(BJ) single point of a cluster on its slab, with the search for lower states, in the DFT code, 2 runs (114 atoms): 104 to 110 s each on one H100.", "r²SCAN+rVV10 single points of a cluster lifted off its slab, with the search for lower states, in the DFT code, 2 runs (6 atoms): 85 to 93 s each on 8 vCPUs (AMD EPYC).", "PBEsol points that relax a cluster, with the search for lower states, in the DFT code (114 atoms): 422 s on 16 vCPUs (AMD EPYC).", "rev-vdW-DF2 points that relax a cluster, with the search for lower states, in the DFT code (114 atoms): 361 s on 16 vCPUs (AMD EPYC)."]}